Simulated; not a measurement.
{"property": "local vibrational modes of a defect", "host": "β-Ga₂O₃", "formula": "Ga2O3", "defect": "Be on a site of Ga paired with Ge on a site of Ga", "symbol": "Be_Ga–Ge_Ga", "charge": "+1", "space_group_of_the_host": "C2/m", "series": ["Local modes of Be on a site of Ga paired with another defect, in β-Ga₂O₃", "Local modes of Be_Ga–Ge_Ga in β-Ga₂O₃, by charge", "Local modes of Be_Ga–Ge_Ga(+1) across hosts"], "method": "Every value is calculated by DFT, and not measured, in the plane-wave PAW program VASP 6.6.1, and is in the meta-GGA r²SCAN unless it's under another method's name. The cell has 80 sites, on the lattice of r²SCAN in our DFT code, with one mean-value k-point, a cutoff of 500 eV and the PAW files Be, Ga_d_GW, Ge_d and O_GW_new. Its charge has a uniform background, and its forces no correction for that. Each run began with a rough one in PBEsol, from neutral atoms, whose mismatch in charge can set off a BRMIX warning there. The form and spin that it starts from were the lowest at this charge in HSE06, in a search of many sites, shapes and spins in our DFT code, on an earlier build, in which this charge is stable for some Fermi levels. That leaves out states whose carrier spreads into the host's bands. Such a search misses a lower form in about 4% of cases. r²SCAN relaxed that start, and moved the light atom (Be#1) by ±0.02 Å along three axes. The other force constants began as the perfect supercell's in r²SCAN, with guessed springs for new bonds. Those that a local mode needs were then calculated, by further moves along it, until at least 95% of it lay along calculated moves. That analysis is by our own code. To compare methods, the screened hybrid HSE06 and the GGAs PBEsol and RPBE were each set to relax the defect in that cell, and to move one light atom there along its stiffest axis. All keep that one lattice. Each method's own would change its values. There is no dispersion term, spin–orbit coupling, temperature or zero-point expansion of the lattice.", "lab_check": "For modes of heavier atoms, r²SCAN passed a check against 45 measured lines in semiconductors, with none in an oxide. It found no mode for one. Its harmonic values of the rest were 2.0% off on average and 9% at worst, and its changes between defects in one host were 8% off, with the right sign in 269 of the 270 that were over 3%. HSE06 was about 2% off, and PBEsol and RPBE 3 to 4% too low. Over both H and heavier atoms, 45 isotope shifts were 4.6% off. Most of the measured lines were read in abstracts, reviews and tables, and no mode in a gap of the host's bands was among them.", "known_error": "In 95 defects in oxides, nitrides and other crystals with wide gaps, a cell of about twice this size changed local modes by 0.5% on average and 2.6% at most, but for one that relaxed otherwise. A 2×2×2 k-mesh changed those of about 120 defects by 0.2% on average and 3% at most. Harder PAW files at 950 eV changed 115 defects' modes by 0.5% on average and 7% at most. Moving every atom changed three defects' by at most 0.2%. A mode near a band's edge can count as local in one cell and not in another, and one can be missed if it's weakly localised, above all in a gap, or if it lies mostly on a displaced neighbour. Under 1,000 cm⁻¹ HSE06's values, which come from its forces, are now and then rough. ", "definitions": "A local mode here lies outside the perfect crystal's phonon bands (over 1% above their top, or in a gap and 2.5% clear of them), and has at least 30% of its kinetic energy on the light atoms and their neighbours. The defect's other atoms may have modes of their own, which are given apart, and only where they were calculated and lie over 2% above the bands. The point group is that of the atoms within about 3 Å of the defect, to 0.05 Å. Modes that it makes degenerate are given as one, at their mean, since the cell's shape and its k-points can split them, and can lower the point group too. Wavenumbers are harmonic unless they're called anharmonic, and are for each element's commonest isotope. Whether a mode shows in infrared absorption or Raman scattering isn't calculated. A light atom's force constants and own wavenumbers are with every other atom held, along its three principal axes, and aren't lines of a spectrum. Its quartiles are those of the wavenumbers among which its kinetic energy along that axis is shared once all atoms move. Inside the host's bands these are rough, since they rest mostly on the perfect crystal's force constants, and are no sharp lines. A small v is a vacancy.", "notes": ["PBEsol has no values, as by our test it relaxed to another structure, or put the unpaired electrons elsewhere.", "RPBE has no values, as by our test it relaxed to another structure, or put the unpaired electrons elsewhere."], "structure_in_r²SCAN": {"shape": "One Be lies on a 4-fold site of Ga, with 4 O at 1.62 to 1.82 Å. One Ge lies on a 4-fold site of Ga, with 4 O at 1.76 to 1.79 Å. Those two atoms are 2.94 Å apart.", "point_group": "C1", "atoms_Å": {"Be#1": "0.000 0.000 0.000", "O#2": "0.912 1.331 0.081", "O#3": "-1.271 0.004 1.061", "O#4": "0.884 -1.434 0.078", "O#5": "-0.392 0.015 -1.774", "Ge#6": "0.003 -2.933 -0.202"}, "largest_force_left_eV/Å": 0.009}, "electrons_in_r²SCAN": {"net_spin_μB": 1, "moments_in_the_atoms'_spheres_μB": {"O#2": 0.1, "O#5": 0.64}, "least_gap_within_one_spin_at_the_k_point_eV": 0.56, "energies_of_other_net_spins_above_it_unrelaxed_eV": {"3 μB": 3.93}}, "top_of_the_host's_phonon_bands_in_r²SCAN": "809 cm⁻¹, from the force constants of a perfect cell of 170 sites. Those lack the long-range field of the longest longitudinal optical waves, which may lie higher, or in a gap. Without that field a gap among the optical bands can also close, and a mode in it then isn't listed.", "local_modes": "In r²SCAN none was found about Be#1, whose motion is shared among the host's own modes, or only weakly localised.", "light_atoms_in_r²SCAN": [{"atom": "Be#1", "neighbours_Å": {"O#2": 1.616, "O#3": 1.656, "O#4": 1.687, "O#5": 1.817}, "principal_axes": [{"axis": "0.51 0.84 -0.20", "force_constant_eV/Å²": 14.7, "own_wavenumber_cm⁻¹": 667, "quartiles_cm⁻¹": [500, 720, 770]}, {"axis": "0.79 -0.55 -0.28", "force_constant_eV/Å²": 12.2, "own_wavenumber_cm⁻¹": 606, "quartiles_cm⁻¹": [540, 630, 670]}, {"axis": "-0.34 -0.02 -0.94", "force_constant_eV/Å²": 4.98, "own_wavenumber_cm⁻¹": 388, "quartiles_cm⁻¹": [320, 370, 440]}]}], "own_wavenumber_of_Be#1_along_its_stiffest_axis": {"by_method_cm⁻¹": {"r²SCAN": 667, "HSE06": 723}, "methods'_range_as_%_of_their_mean": 8.0}, "bonds_by_method_Å": {"mean from Be#1 to O#2 and O#3": {"r²SCAN": 1.636, "HSE06": 1.622}}, "host_crystal": {"primitive_cell_Å": ["0.0000 3.0398 0.0000", "-1.3888 0.0000 5.6410", "6.1283 -1.5199 0.0022"], "supercell_matrices": {"80 sites": [[-1, 1, -1], [2, 0, -1], [-3, -1, -1]]}}, "run_times": ["r²SCAN relaxation, force constants and local modes, in VASP, in the small cell (80 atoms): 2,298 s on 16 vCPUs (AMD EPYC).", "HSE06 relaxation and displacements, in VASP, in the small cell (80 atoms): 6,408 s on 32 vCPUs (AMD EPYC).", "PBEsol relaxation and displacements, in VASP, in the small cell (80 atoms): 1,641 s on 16 vCPUs (Intel Xeon).", "RPBE relaxation and displacements, in VASP, in the small cell (80 atoms): 1,204 s on 16 vCPUs (Intel Xeon).", "r²SCAN single point at another spin, in VASP, in the small cell (80 atoms): 200 s on 16 vCPUs (AMD EPYC)."]}